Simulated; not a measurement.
{"series": "Wet etching by OH⁻ with N(CH₃)₄⁺, with 3 further water molecules: Si–OSiH₃, with OSiH₃ or CH₃ on the centre", "what_changes": "the number of CH₃ groups on the centre", "about": "These values are gathered from the members' own records, and the series may have further members that aren't given here. A pair of members is compared in the methods that have both. The methods disagree on it if two put it in opposite orders, each by more than any stated margin, and it's otherwise too close to tell if one is within that margin. Signs are counted likewise. A percentage is null where the mean size is within the margin. Agreement between methods doesn't show that they're right.", "quantities": [{"quantity": "the free-energy barrier at 25 °C, in kJ/mol, as the largest rise from the separate reactants, their complex or an intermediate", "methods_and_checks": ["Each cluster is a free molecule, whose name gives the bond that breaks after a dash, or as atoms 1 and 2 of its SMILES, and one step's rate isn't a film's etch rate. The functionals' values are def2-TZVPD single points by PySCF 2.15.1, in SMD water unless another continuum is named, on B3LYP-D4's structures, which a learned potential proposed, and with B3LYP-D4's vibrations. Any CCSD(T) is Psi4 1.11's DLPNO, with MP2's correction to the basis limit and ωB97M-V's solvation. The separate reactants are the cluster alone, and the etchant with its waters, each at 1 mol/L but for water, which is pure. Every method's barrier is along the path whose top is the lowest found by ωB97M-V, though it may start from a minimum beside that path, and every method's highest free energy is on that same path, which needn't be the lowest by the other methods. These calculations missed their check against measurements. ωB97M-V's barriers are 13 kJ/mol (17%) off on average for molecules in water, and order 49 of 53 clearly different pairs rightly, but its differences are about as far off as the measured ones are large. Against films' etch rates it's 27 kJ/mol (30%) off for Si, Ge and their compounds, and 44 (54%) too low for metals' oxides. It orders only 24 of 35 clear pairs of films rightly, and wrongly makes nitride faster than silica in dilute HF, and Ge slower than Si in H₂O₂.", "Water's own path also runs in such a bath, so a barrier above water's doesn't mean that this etchant slows the step.", "The etchant's parts start together, and the cost of bringing them together from a dilute bath is left out."], "members": [{"member": "Si(OSiH₃)₃–OSiH₃", "note": "Associative. Its zero leaves out the coming together of C₄H₁₂N⁺ and OH⁻ from a dilute bath, whose free energy is +6 kJ/mol by ωB97M-V at 1 mol/L, from three waters round each.", "ωB97M-V": 49.3, "PBE0-D3(BJ)": 56.1, "r²SCAN-D4": 51.2, "LC-ωPBE-D3(BJ)": 53.2, "ωB97M-V in C-PCM": 48.3}, {"member": "Si(OSiH₃)₂(CH₃)–OSiH₃", "note": "Associative. Its zero leaves out the coming together of C₄H₁₂N⁺ and OH⁻ from a dilute bath, whose free energy is +6 kJ/mol by ωB97M-V at 1 mol/L, from three waters round each.", "ωB97M-V": 53.6, "PBE0-D3(BJ)": 59.9, "r²SCAN-D4": 55.2, "LC-ωPBE-D3(BJ)": 58.6}, {"member": "Si(OSiH₃)(CH₃)₂–OSiH₃", "note": "Associative. Its zero leaves out the coming together of C₄H₁₂N⁺ and OH⁻ from a dilute bath, whose free energy is +6 kJ/mol by ωB97M-V at 1 mol/L, from three waters round each.", "ωB97M-V": 57.3, "PBE0-D3(BJ)": 64.2, "r²SCAN-D4": 60.2, "LC-ωPBE-D3(BJ)": 63.6, "ωB97M-V in C-PCM": 53.2}, {"member": "Si(CH₃)₃–OSiH₃", "note": "Associative. Its zero leaves out the coming together of C₄H₁₂N⁺ and OH⁻ from a dilute bath, whose free energy is +6 kJ/mol by ωB97M-V at 1 mol/L, from three waters round each.", "ωB97M-V": 68.4, "PBE0-D3(BJ)": 74.0, "r²SCAN-D4": 71.5, "LC-ωPBE-D3(BJ)": 75.2, "ωB97M-V in C-PCM": 61.5}]}, {"quantity": "the path's highest free energy above the separate reactants at 25 °C, in kJ/mol", "methods_and_checks": ["Each cluster is a free molecule, whose name gives the bond that breaks after a dash, or as atoms 1 and 2 of its SMILES, and one step's rate isn't a film's etch rate. The functionals' values are def2-TZVPD single points by PySCF 2.15.1, in SMD water unless another continuum is named, on B3LYP-D4's structures, which a learned potential proposed, and with B3LYP-D4's vibrations. Any CCSD(T) is Psi4 1.11's DLPNO, with MP2's correction to the basis limit and ωB97M-V's solvation. The separate reactants are the cluster alone, and the etchant with its waters, each at 1 mol/L but for water, which is pure. Every method's barrier is along the path whose top is the lowest found by ωB97M-V, though it may start from a minimum beside that path, and every method's highest free energy is on that same path, which needn't be the lowest by the other methods. These calculations missed their check against measurements. ωB97M-V's barriers are 13 kJ/mol (17%) off on average for molecules in water, and order 49 of 53 clearly different pairs rightly, but its differences are about as far off as the measured ones are large. Against films' etch rates it's 27 kJ/mol (30%) off for Si, Ge and their compounds, and 44 (54%) too low for metals' oxides. It orders only 24 of 35 clear pairs of films rightly, and wrongly makes nitride faster than silica in dilute HF, and Ge slower than Si in H₂O₂.", "Water's own path also runs in such a bath, so a barrier above water's doesn't mean that this etchant slows the step.", "The etchant's parts start together, and the cost of bringing them together from a dilute bath is left out."], "members": [{"member": "Si(OSiH₃)₃–OSiH₃", "ωB97M-V": 49.3, "PBE0-D3(BJ)": 56.1, "r²SCAN-D4": 51.2, "LC-ωPBE-D3(BJ)": 53.2, "ωB97M-V in C-PCM": 48.3}, {"member": "Si(OSiH₃)₂(CH₃)–OSiH₃", "ωB97M-V": 53.6, "PBE0-D3(BJ)": 59.9, "r²SCAN-D4": 55.2, "LC-ωPBE-D3(BJ)": 58.6}, {"member": "Si(OSiH₃)(CH₃)₂–OSiH₃", "ωB97M-V": 57.3, "PBE0-D3(BJ)": 64.2, "r²SCAN-D4": 60.2, "LC-ωPBE-D3(BJ)": 63.6, "ωB97M-V in C-PCM": 53.2}, {"member": "Si(CH₃)₃–OSiH₃", "ωB97M-V": 68.4, "PBE0-D3(BJ)": 74.0, "r²SCAN-D4": 71.5, "LC-ωPBE-D3(BJ)": 75.2, "ωB97M-V in C-PCM": 61.5}]}]}